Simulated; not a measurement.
{"property": "how strain changes a point defect's energies", "host": "monoclinic HfO2", "formula": "HfO2", "defect": "Pb on a site of Hf", "symbol": "Pb_Hf", "method": "Plane-wave PAW DFT, in a supercell of 144 sites with one k-point away from Γ, Gaussian smearing of 0.01 eV and no symmetry, at 0 K and without vibrations, dispersion or spin–orbit coupling. Each charge starts from its own lowest site, structure and spin, which a search of many sites, rebonded shapes and random moves had found in r²SCAN and HSE06, without strain. HSE06 relaxed the atoms to 0.005 eV/Å without strain, and to 0.01 at each strain of the series. DD-r²SCAN, r²SCAN and HSEsol each moved the atoms again, without strain. Each method has its own lattice and elastic constants, and its cutoff's middle is 510 eV in HSE06, 570 eV in DD-r²SCAN, 570 eV in r²SCAN and 570 eV in HSEsol. DD-r²SCAN is a dielectric-dependent global hybrid on r²SCAN, whose 22.0% of exact exchange is the inverse of r²SCAN's optical permittivity. Each relaxed cell was searched for lower electronic states, with an open shell's net spin held. A strained one starts from the unstrained structure and magnetic order, so another form may come lower under strain. Dipoles come from the stress less the perfect supercell's, averaged over the defect's own symmetry. Charged formation energies have Kumagai and Oba's correction, with r²SCAN's static permittivity and its slope in the strain. Their dipoles take the band edge's own slope, in place of the program's estimated offset.", "known_error": "Against measurements, and as a share of their mean size, HSE06 missed the volumes of 12 dopants in Si, Ge, GaAs and diamond by 20% on average, the pressure shifts of 16 levels in Si, Ge, GaAs and InP by 19%, and the traceless dipoles of 6 defects in Si and diamond by 26%, with every clear sign right. Most of those levels' shifts are largely the band's own. No other host was checked, and so no oxide or nitride.", "definitions": "Strain and stress are positive in tension. The conventional cell's a lies along x and its b in the plane of x and y, and tensors are listed as xx, yy, zz, yz, xz and xy. The elastic dipole is minus the formation energy's slope in the strain, with the atoms' chemical potentials fixed. The relaxation volume is that energy's slope in the pressure, where 1 Å³ is 6.24 meV/GPa. It's the crystal's change of volume at a fixed number of sites. An atom's listed neighbours are only its nearest, and may leave out bonds that are over about a tenth longer. A charged defect's values depend on where its electrons go, and have the Fermi level tied to the valence band's top unless they name the conduction band. Where a strain splits either edge, dipoles and slopes take its mean, while the series takes the highest valence state and the lowest conduction one. Under biaxial strain the crystal is a film on the named plane with a free face, and under uniaxial stress a bar along the named direction with free sides, both by linear elasticity. The values hold only for the printed form and its copies under the host's symmetry. Any form on an unlike site or along an unlike bond wasn't strained, though it can lie close in energy and have slopes of the other sign.", "notes": ["All the methods share a supercell and k-point that needn't have the host's symmetry. Where an unpaired electron has nearly equal orbitals to choose from, that can pick one or turn the dipole.", "r²SCAN has no value for the charge +1, since a carrier spread over the supercell.", "In HSE06 a first series tipped the charge +1 into a form that is 0.04 eV lower even without strain, and all its values are for that form."], "host_crystal": {"space_group": "P2_1/c", "a_b_c_Å": {"HSE06": [5.127, 5.174, 5.302], "DD-r²SCAN": [5.102, 5.164, 5.274], "r²SCAN": [5.113, 5.182, 5.295], "HSEsol": [5.083, 5.153, 5.247]}, "β_in_HSE06_degrees": 99.6, "volume_per_atom_Å3": {"HSE06": 11.56, "DD-r²SCAN": 11.42, "r²SCAN": 11.53, "HSEsol": 11.3}, "bulk_modulus_GPa": {"HSE06": 209, "DD-r²SCAN": 202, "r²SCAN": 195, "HSEsol": 197}, "elastic_constants_in_HSE06_GPa": {"C11": 358, "C12": 180, "C13": 107, "C15": 45, "C22": 421, "C23": 174, "C25": -9, "C33": 305, "C35": 2, "C44": 97, "C46": -11, "C55": 101, "C66": 141}, "band_gap_eV": {"HSE06": 5.72, "DD-r²SCAN": 6.59, "r²SCAN": 4.59, "HSEsol": 5.64}, "gap_under_pressure_meV_per_GPa": {"HSE06": 0.4, "DD-r²SCAN": 7.8, "r²SCAN": 5.4, "HSEsol": 11.3}, "dipole_to_add_per_unit_charge_for_the_conduction_band_in_HSE06_eV": [0.9, 1.7, -2.1, 0.0, -2.7, 0.0]}, "states": [{"charge": 1, "net_spin_μB": 1, "structure_in_HSE06": {"point_group_within_0.04_Å": "1", "in_words": "One Pb has 7 O at 2.08 to 2.45 Å, and lies on a site of Hf, which in the perfect crystal has 7 neighbours at a mean 2.15 Å. The largest moments, in μB, are 0.49 on O and 0.38 on O.", "nearest_atoms_Å": ["Pb 0.00 0.00 0.00", "O 1.78 1.00 0.39", "O 1.16 -1.61 -0.66", "O -0.69 1.43 -1.42", "O -1.51 -1.20 1.02", "O -1.10 1.51 1.24", "O -1.16 -1.14 -1.67", "O 0.79 -0.76 2.20", "O 0.41 -1.44 4.39"]}, "Bader_charges_and_volumes_in_HSE06": "Pb +2.27 e and 12.8 Å³; the perfect host's Hf +2.77 e and 9.8 Å³; the perfect host's O -1.39 e and 12.5 Å³", "elastic_dipole_eV": {"HSE06": [6.8, 7.6, 7.3, 0.9, 3.6, 0.3], "DD-r²SCAN": [6.3, 8.2, 6.8, 0.4, 3.9, 1.3], "HSEsol": [6.1, 8.1, 5.8, 1.1, 3.9, 0.2]}, "relaxation_volume_Å3": {"HSE06": 5.0, "DD-r²SCAN": 4.5, "HSEsol": 4.0}, "relaxation_volume_with_the_Fermi_level_at_the_conduction_band_Å3": {"HSE06": 5.0, "DD-r²SCAN": 5.8, "HSEsol": 5.8}, "slopes_of_the_formation_energy": {"meV_per_%_of_biaxial_strain": {"(0 0 1)": {"HSE06": -65, "DD-r²SCAN": -69, "HSEsol": -78}}, "meV_per_%_of_strain_under_uniaxial_stress": {"[1 0 0]": {"HSE06": -12, "DD-r²SCAN": -5, "HSEsol": -4}}}}, {"charge": 0, "net_spin_μB": 0, "structure_in_HSE06": {"point_group_within_0.1_Å": "1", "in_words": "One Pb has 7 O at 2.10 to 2.36 Å, and lies on a site of Hf, which in the perfect crystal has 7 neighbours at a mean 2.15 Å.", "nearest_atoms_Å": ["Pb 0.00 0.00 0.00", "O 1.16 -1.58 -0.76", "O 1.78 1.07 0.30", "O -0.71 1.44 -1.44", "O 0.75 -0.71 1.93", "O -1.62 -1.16 0.98", "O -1.15 1.55 1.21", "O -1.19 -1.11 -1.71"]}, "Bader_charges_and_volumes_in_HSE06": "Pb +2.29 e and 12.6 Å³", "elastic_dipole_eV": {"HSE06": [5.8, 5.9, 5.8, 0.2, 1.5, 0.3], "DD-r²SCAN": [5.4, 5.8, 5.1, 0.2, 1.6, 0.3], "r²SCAN": [6.3, 7.1, 5.8, 0.0, 1.6, 0.1], "HSEsol": [5.4, 5.9, 5.1, 0.1, 1.7, 0.3]}, "relaxation_volume_Å3": {"HSE06": 4.3, "DD-r²SCAN": 3.8, "r²SCAN": 4.7, "HSEsol": 3.9}, "slopes_of_the_formation_energy": {"meV_per_%_of_biaxial_strain": {"(0 0 1)": {"HSE06": -58, "DD-r²SCAN": -58, "r²SCAN": -74, "HSEsol": -61}}, "meV_per_%_of_strain_under_uniaxial_stress": {"[1 0 0]": {"HSE06": -20, "DD-r²SCAN": -19, "r²SCAN": -22, "HSEsol": -18}}}}, {"charge": -2, "net_spin_μB": 0, "structure_in_HSE06": {"point_group_within_0.1_Å": "1", "in_words": "One Pb has 7 O at 2.24 to 2.56 Å, and lies on a site of Hf, which in the perfect crystal has 7 neighbours at a mean 2.15 Å. The host's other largest moves are O by 0.33 Å and O by 0.31 Å.", "nearest_atoms_Å": ["Pb 0.00 0.00 0.00", "O 1.96 1.02 0.38", "O 1.15 -1.80 -0.75", "O 0.74 -0.77 2.14", "O -0.88 1.58 -1.60", "O -1.36 1.65 1.32", "O -1.82 -1.32 1.16", "O -1.32 -1.25 -1.80"]}, "Bader_charges_and_volumes_in_HSE06": "Pb +1.45 e and 17.3 Å³", "elastic_dipole_eV": {"HSE06": [28.7, 22.2, 16.6, 0.2, 1.8, -2.4], "DD-r²SCAN": [29.6, 22.6, 17.3, 0.3, 2.2, -2.4], "r²SCAN": [28.4, 21.8, 16.4, 0.2, 2.2, -2.3], "HSEsol": [29.2, 21.4, 17.7, 0.3, 2.0, -2.2]}, "relaxation_volume_Å3": {"HSE06": 16.8, "DD-r²SCAN": 17.6, "r²SCAN": 17.4, "HSEsol": 18.1}, "relaxation_volume_with_the_Fermi_level_at_the_conduction_band_Å3": {"HSE06": 16.7, "DD-r²SCAN": 15.1, "r²SCAN": 15.7, "HSEsol": 14.5}, "slopes_of_the_formation_energy": {"meV_per_%_of_biaxial_strain": {"(0 0 1)": {"HSE06": -350, "DD-r²SCAN": -350, "r²SCAN": -339, "HSEsol": -334}}, "meV_per_%_of_strain_under_uniaxial_stress": {"[1 0 0]": {"HSE06": -172, "DD-r²SCAN": -182, "r²SCAN": -172, "HSEsol": -183}}}}], "levels": [{"transition": "(+1/0)", "above_the_valence_band_eV": {"HSE06": 0.25, "DD-r²SCAN": 0.65, "HSEsol": 0.21}, "growth_of_its_distance_from_the_valence_band_meV_per_GPa": {"HSE06": -5, "DD-r²SCAN": -4, "HSEsol": -1}, "growth_of_its_distance_from_the_conduction_band_meV_per_GPa": {"HSE06": 5, "DD-r²SCAN": 12, "HSEsol": 12}}, {"transition": "(0/-2)", "above_the_valence_band_eV": {"HSE06": 3.2, "DD-r²SCAN": 3.75, "r²SCAN": 2.46, "HSEsol": 3.33}, "growth_of_its_distance_from_the_valence_band_meV_per_GPa": {"HSE06": 39, "DD-r²SCAN": 43, "r²SCAN": 40, "HSEsol": 44}, "growth_of_its_distance_from_the_conduction_band_meV_per_GPa": {"HSE06": -39, "DD-r²SCAN": -35, "r²SCAN": -34, "HSEsol": -33}}], "agreement_of_the_methods": "Each of the defect's volumes and slopes has 3 to 4 methods. Of the 15 that aren't close to zero, they agree on every sign, and their range is a median 17% of the largest size. They agree on the order of the charges' volumes.", "series_in_HSE06": {"hydrostatic_pressure": {"volume_change_%": [-1.5, 0.0, 1.5], "pressure_GPa": [3.05, 0.0, -3.16], "band_gap_eV": [5.732, 5.718, 5.723], "charge_+1": {"change_in_formation_energy_meV": [92, 0, -102], "the_same_at_the_conduction_band_meV": [105, 0, -97], "mean_distance_from_Pb_to_its_6_nearest_O_Å": [2.165, 2.177, 2.189]}, "charge_0": {"change_in_formation_energy_meV": [78, 0, -86], "mean_distance_from_Pb_to_its_6_nearest_O_Å": [2.167, 2.175, 2.184]}, "charge_-2": {"change_in_formation_energy_meV": [331, 0, -325], "mean_distance_from_Pb_to_its_5_nearest_O_Å": [2.353, 2.363, 2.377]}, "(+1/0)_above_the_valence_band_eV": [0.236, 0.249, 0.266], "(0/-2)_above_the_valence_band_eV": [3.324, 3.198, 3.078]}, "biaxial_strain_on_(0 0 1)": {"strain_%": [-2.0, -1.0, 0.0, 1.0, 2.0], "stress_GPa": [-8.91, -4.41, 0.0, 4.24, 8.28], "volume_change_per_unit_strain": 1.08, "band_gap_eV": [5.882, 5.782, 5.718, 5.67, 5.63], "rise_of_the_valence_top_beyond_its_mean_slope_meV": [-37, -8, 0, -7, -28], "charge_+1": {"change_in_formation_energy_meV": [83, 55, 0, -73, -160], "the_same_at_the_conduction_band_meV": [247, 119, 0, -121, -249], "mean_distance_from_Pb_to_its_6_nearest_O_Å": [2.161, 2.168, 2.177, 2.187, 2.198]}, "charge_0": {"change_in_formation_energy_meV": [102, 55, 0, -61, -126], "mean_distance_from_Pb_to_its_6_nearest_O_Å": [2.15, 2.162, 2.175, 2.188, 2.202]}, "charge_-2": {"change_in_formation_energy_meV": [716, 359, 0, -346, -677], "mean_distance_from_Pb_to_its_5_nearest_O_Å": [2.331, 2.347, 2.363, 2.38, 2.396]}, "(+1/0)_above_the_valence_band_eV": [0.268, 0.25, 0.249, 0.262, 0.284], "(0/-2)_above_the_valence_band_eV": [3.505, 3.35, 3.198, 3.056, 2.923]}, "uniaxial_stress_along_[1 0 0]": {"strain_%": [-1.0, 0.0, 1.0], "stress_GPa": [-2.48, 0.0, 2.59], "volume_change_per_unit_strain": 0.49, "band_gap_eV": [5.737, 5.718, 5.7], "charge_+1": {"change_in_formation_energy_meV": [9, 0, -17], "the_same_at_the_conduction_band_meV": [28, 0, -35], "mean_distance_from_Pb_to_its_6_nearest_O_Å": [2.171, 2.177, 2.182]}, "charge_0": {"change_in_formation_energy_meV": [18, 0, -22], "mean_distance_from_Pb_to_its_6_nearest_O_Å": [2.173, 2.175, 2.177]}, "charge_-2": {"change_in_formation_energy_meV": [168, 0, -177], "mean_distance_from_Pb_to_its_5_nearest_O_Å": [2.362, 2.363, 2.366]}, "(+1/0)_above_the_valence_band_eV": [0.258, 0.249, 0.244], "(0/-2)_above_the_valence_band_eV": [3.273, 3.198, 3.121]}}, "run_times": ["HSE06 relaxation and search for lower states of the perfect supercell, in the DFT code (144 atoms): 42 s on one H200.", "HSE06 relaxation and search for lower states, in the DFT code, 4 runs (144 atoms): 37 to 71 s each on one H200.", "HSE06 relaxations and searches for lower states under strain of the perfect supercell, in the DFT code, 2 runs (144 atoms): 76 to 92 s each on one H200.", "HSE06 relaxations and searches for lower states under strain of the perfect supercell, in the DFT code (144 atoms): 138 s on one H100.", "HSE06 relaxations and searches for lower states under strain, in the DFT code, 4 runs (144 atoms): 247 to 434 s each on one H200.", "DD-r²SCAN relaxation and search for lower states of the perfect supercell, in the DFT code (144 atoms): 56 s on one H200.", "DD-r²SCAN relaxation and search for lower states, in the DFT code, 3 runs (144 atoms): 4,551 to 7,420 s each on 16 vCPUs (Intel Xeon).", "r²SCAN relaxation and search for lower states of the perfect supercell, in the DFT code (144 atoms): 178 s on 16 vCPUs (AMD EPYC).", "r²SCAN relaxation and search for lower states, in the DFT code, 3 runs (144 atoms): 470 to 1,664 s each on 16 vCPUs (Intel Xeon).", "HSEsol relaxation and search for lower states of the perfect supercell, in the DFT code (144 atoms): 58 s on one H100.", "HSEsol relaxation and search for lower states, in the DFT code, 3 runs (144 atoms): 1,401 to 2,885 s each on 16 vCPUs (AMD EPYC, Intel Xeon)."]}